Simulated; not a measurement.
{"property": "segregation of a dopant, solute or vacancy to a planar fault", "host": "Ru", "host_structure": "hcp", "fault": "coherent twin boundary on (1 0 -1 1)", "guest": "Ni on a site of Ru", "series": ["Guests on sites of Ru at the coherent twin boundary on (1 0 -1 1) in hcp Ru"], "definition": "A segregation energy is that of the cell with the guest at a site, less that with it at the reference, 8.4 Å from the fault's middle. A negative one means that the fault binds the guest. The crystal is mirrored across the boundary.", "method": "r²SCAN, with plane waves and PAW, in a fixed periodic cell of 252 sites, in which the faults lie 19 Å apart and the guest 9.7 Å from its images. The learned potential PET-MAD, which knows no charge, relaxed 15 starts, with the guest or its neighbours pushed off each site. r²SCAN relaxed every atom, from each ideal site, keeping each start's symmetry. The plane waves faded out smoothly about a cutoff of 480 eV, with Gaussian smearing of 0.2 eV, and energies are taken to zero width. It was relaxed on 4×3×1 k-points, and its energy is on 7×6×1 (generalised). The DFT code's search for lower electronic states ran on each final structure, on the coarser mesh, and included magnetic ones. PBEsol and RPBE repeated the main sites as single points on r²SCAN's structures, at 360 and 360 eV. The structures were scaled by 0.996 for PBEsol and 1.011 for RPBE, which brings the pure host to that functional's own volume. There is no spin–orbit coupling, and no vibration or temperature. Neighbours are listed out to 3.22 Å, or to 1.22 times the nearest one's distance if that is more.", "known_errors": "These segregation energies haven't been checked against measurements. Wider or longer cells, or denser k-meshes, moved the energies of ten substitutional solutes in nonmagnetic elemental metals by 0.005 eV (5%) on average, and at most by 0.02. Larger cells weren't tried in compounds. A search with three times the starts and no symmetry changed one of 13 cases drawn at random, none of them an interstitial, by over 0.01 eV. That was Ni in TiN, by 0.06, which can leave its site in several directions. A metal's expansion is an estimate, corrected by the finer mesh's stress and a guessed stiffness, and can differ by 0.05 Å from its relaxed structure's.", "segregation_energy_on_the_tighter_site_in_the_fault's_middle_plane_eV": {"r2SCAN": -0.416, "PBEsol": -0.435, "RPBE": -0.364}, "agreement": "The methods agree on the sign. They span 0.071, or 18% of their mean size.", "sites": [{"height_ang": 0.0, "segregation_energy_eV": {"r2SCAN": -0.416, "PBEsol": -0.435, "RPBE": -0.364}, "r2SCAN": {"without_the_guest": {"neighbours_ang": "2 Ru at 2.526, 4 Ru at 2.610, 2 Ru at 2.617, 1 Ru at 2.623, 2 Ru at 2.704", "bader_charge_e": 0.0}, "neighbours_ang": "2 Ru at 2.512, 5 Ru at 2.587, 2 Ru at 2.625, 2 Ru at 2.676", "move_off_the_site_ang": 0.03, "bader_charge_e": -0.02, "segregation_on_the_coarser_mesh_eV": -0.42}}, {"height_ang": 0.0, "segregation_energy_eV": {"r2SCAN": 0.147, "PBEsol": 0.155, "RPBE": 0.115}, "r2SCAN": {"without_the_guest": {"neighbours_ang": "2 Ru at 2.617, 1 Ru at 2.623, 2 Ru at 2.704, 4 Ru at 2.726, 4 Ru at 2.886", "bader_charge_e": 0.0}, "neighbours_ang": "1 Ru at 2.582, 2 Ru at 2.598, 2 Ru at 2.696, 4 Ru at 2.728, 4 Ru at 2.888", "move_off_the_site_ang": 0.01, "bader_charge_e": 0.04, "segregation_on_the_coarser_mesh_eV": 0.138}}, {"height_ang": -1.89, "segregation_energy_eV": {"r2SCAN": -0.075}, "r2SCAN": {"without_the_guest": {"neighbours_ang": "3 Ru at 2.609, 1 Ru at 2.675, 2 Ru at 2.685, 2 Ru at 2.704, 2 Ru at 2.716, 2 Ru at 2.726", "bader_charge_e": -0.01}, "neighbours_ang": "3 Ru at 2.586, 1 Ru at 2.654, 2 Ru at 2.677, 4 Ru at 2.691, 2 Ru at 2.749", "move_off_the_site_ang": 0.02, "bader_charge_e": 0.01, "segregation_on_the_coarser_mesh_eV": -0.079}}, {"height_ang": -8.07, "segregation_energy_eV": {"r2SCAN": -0.011}, "r2SCAN": {"without_the_guest": {"neighbours_ang": "6 Ru at 2.642, 6 Ru at 2.705", "bader_charge_e": 0.0}, "neighbours_ang": "3 Ru at 2.630, 3 Ru at 2.636, 6 Ru at 2.693", "move_off_the_site_ang": 0.0, "bader_charge_e": 0.01, "segregation_on_the_coarser_mesh_eV": -0.011}}, {"height_ang": -8.41, "role": "the reference", "stands_at_eV": 0.0, "r2SCAN": {"without_the_guest": {"neighbours_ang": "6 Ru at 2.643, 4 Ru at 2.702, 2 Ru at 2.705", "bader_charge_e": 0.0}, "neighbours_ang": "5 Ru at 2.633, 1 Ru at 2.637, 2 Ru at 2.687, 4 Ru at 2.693", "move_off_the_site_ang": 0.0, "bader_charge_e": 0.01}}], "relaxation_volume_at_the_reference_from_the_cell's_pressure_r2SCAN_ang3": -2.4, "clean_fault_r2SCAN": {"energy_mJ_per_m2": 589, "expansion_along_the_normal_ang": 0.06, "volume_for_each_site_ang3": 13.55}, "perfect_crystal_r2SCAN": {"space_group": "P6_3/mmc (194)", "unstrained_cell_to_which_the_indices_refer": {"a_ang": 2.704, "b_ang": 2.704, "c_ang": 4.263, "alpha": 90.0, "beta": 90.0, "gamma": 120.0}, "bulk_modulus_at_fixed_shape_and_sites_GPa": 338}, "structures_r2SCAN": {"about": "The atoms are those nearest the guest, in Å from it, with z along the fault's normal.", "cell_ang": [[0.0, -9.727, 0.0], [9.465, 4.864, 0.0], [0.0, 0.0, 37.078]], "at_a_height_of_0.0_ang": ["Ni 0.000 0.000 0.000", "Ru 0.000 -1.137 -2.240", "Ru 0.000 -1.137 2.240", "Ru 1.344 1.158 -1.882", "Ru 1.344 1.158 1.882", "Ru -1.344 1.158 -1.882", "Ru -1.344 1.158 1.882", "Ru 0.000 2.590 0.000", "Ru 1.314 -2.273 0.000", "Ru -1.314 -2.273 0.000", "Ru 2.676 -0.038 0.000", "Ru -2.676 -0.038 0.000", "Ru 2.699 -1.124 -2.274", "Ru 2.699 -1.124 2.274", "Ru -2.699 -1.124 -2.274", "Ru -2.699 -1.124 2.274", "Ru -2.708 2.591 0.000", "Ru 2.708 2.591 0.000", "Ru 0.000 -3.697 -1.875", "Ru 0.000 -3.697 1.875", "Ru 1.349 0.002 -4.287", "Ru 1.349 0.002 4.287", "Ru -1.349 0.002 -4.287", "Ru -1.349 0.002 4.287", "Ru 0.000 2.251 -3.972", "Ru 0.000 2.251 3.972", "Ru -1.350 3.741 -2.274", "Ru -1.350 3.741 2.274", "Ru 1.350 3.741 -2.274", "Ru 1.350 3.741 2.274"], "at_the_reference": ["Ni 0.000 0.000 0.000", "Ru -1.335 -1.496 -1.704", "Ru 1.335 -1.496 -1.704", "Ru 0.000 1.130 2.378", "Ru 1.335 2.245 0.350", "Ru -1.335 2.245 0.350", "Ru 0.000 -2.617 0.320", "Ru -1.344 -1.117 2.040", "Ru 1.344 -1.117 2.040", "Ru 2.692 0.001 -0.001", "Ru -2.692 0.001 -0.001", "Ru 1.347 1.123 -2.045", "Ru -1.347 1.123 -2.045", "Ru 0.000 -0.367 -3.757", "Ru 2.703 1.116 2.390", "Ru -2.703 1.116 2.390", "Ru 0.000 3.370 -1.715", "Ru -2.706 -2.619 0.344", "Ru 2.706 -2.619 0.344", "Ru 0.000 -3.735 -2.052", "Ru 0.000 3.740 2.047", "Ru 1.350 -0.011 4.433", "Ru -1.350 -0.011 4.433", "Ru -1.350 -3.744 2.393", "Ru 1.350 -3.744 2.393", "Ru -2.706 -0.364 -3.757", "Ru 2.706 -0.364 -3.757", "Ru -4.055 -1.487 -1.714", "Ru 4.055 -1.487 -1.714", "Ru 4.056 2.245 0.338"]}, "run_times": ["r²SCAN relaxation of the perfect crystal, in the DFT code (2 atoms): 19 s on 8 vCPUs (AMD EPYC).", "a search of a boundary's structures on the learned potential PET-MAD (36 atoms): 39 s on 16 vCPUs (Intel Xeon).", "r²SCAN relaxation of a fault, with single points of it and of the perfect crystal, in the DFT code (36 atoms): 875 s on 16 vCPUs (AMD EPYC).", "a search of a guest's sites and forms on the learned potential PET-MAD (252 atoms): 93 s on 16 vCPUs (AMD EPYC).", "r²SCAN runs of the wide cell without a guest, in the DFT code, 2 runs (252 atoms): 1,176 to 3,319 s each on 16 vCPUs (AMD EPYC 9755, Intel Xeon).", "r²SCAN relaxation and single point of a guest at one site, in the DFT code, 5 runs (252 atoms): 3,037 to 6,351 s each on 32 vCPUs (AMD EPYC, AMD EPYC 9755, Intel Xeon).", "PBEsol search for the perfect crystal's volume, in the DFT code (2 atoms): 7 s on 8 vCPUs (AMD EPYC).", "PBEsol single points on r²SCAN's structures, in the DFT code, 3 runs (252 atoms): 51 to 59 s each on one H100.", "RPBE search for the perfect crystal's volume, in the DFT code (2 atoms): 9 s on 8 vCPUs (AMD EPYC).", "RPBE single points on r²SCAN's structures, in the DFT code, 3 runs (252 atoms): 52 to 57 s each on one H100."]}